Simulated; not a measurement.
{"formula": "GaSb3(PO4)6", "space_group": "R3", "property": "phonon spectrum", "method": {"name": "harmonic phonons by finite displacements in r²SCAN", "program": "The DFT code for the forces and phonopy 4.13 for the interpolation, with our own scripts for the force constants and sums", "known_error": "In our tests of r²SCAN on insulators without moments, the highest optical frequency at Γ, without any longitudinal shift, was typically 1.3% from the measured one (91 crystals) and the entropy at 298 K 1.2% (62), with nine in ten within about 6 and 4%, but one soft polar mode was 30% too low."}, "notes": ["The force constants are from frozen waves at 4 distinct wavevectors, on a superlattice that is at least 16 Å across.", "The LO–TO splitting is from Born charges and ε∞ found by perturbation theory with r²SCAN.", "The optical frequencies at Γ are without the shift of the longitudinal modes.", "The sums over the modes are given whether or not the crystal survives to each temperature, and leave out anharmonicity and thermal expansion.", "An instability between the calculated wavevectors could be missed, as could a weak one to a uniform strain.", "The Debye temperature is that of a Debye spectrum with the same mean frequency, and can lie far from the usual one, which rests on the sound waves.", "The dispersion's lines are in the reciprocal axes of the conventional cell, and run from Γ up to the wave that doubles the primitive cell. A point with * is interpolated, which is least sure for the lowest branches, and can make a real mode imaginary. At ζ = 0 the longitudinal modes have their shift for that direction. Only the lowest and the highest modes are listed, and … stands for the rest.", "Wavevectors q are in the reciprocal axes of the conventional cell.", "The values leave out spin–orbit coupling.", "The remaining notes are on the crystal's structure and ground state.", "The gap in r²SCAN is typically 20 to 30% too narrow, by our tests."], "values": {"has_imaginary_modes": false, "highest_frequency_cm-1": 1324, "optical_frequencies_at_gamma_cm-1": [82, 82, 112, 112, 123, 130, 132, 132, 156, 156, 161, 171, 171, 176, 178, 178, 190, 198, 209, 209, 215, 215, 234, 240, 241, 241, 245, 263, 269, 269, 272, 295, 295, 308, 308, 311, 336, 336, 342, 351, 353, 353, 362, 370, 370, 394, 394, 418, 418, 422, 436, 448, 448, 457, 465, 465, 470, 539, 539, 553, 553, 555, 564, 584, 586, 586, 602, 602, 604, 609, 631, 631, 652, 652, 655, 946, 946, 968, 968, 991, 1000, 1000, 1003, 1003, 1007, 1037, 1037, 1057, 1057, 1060, 1066, 1145, 1180, 1184, 1184, 1216, 1216, 1222, 1315], "highest_longitudinal_frequency_at_gamma_cm-1": 1324, "frequencies_at_zone_boundary_cm-1": {"q = (1/2, 0, 1/2)": [59, 74, 75, 92, 93, 96, 106, 110, 122, 125, 140, 142, 149, 156, 159, 174, 178, 180, 186, 198, 201, 208, 214, 219, 227, 230, 237, 240, 247, 249, 256, 262, 267, 272, 277, 284, 319, 323, 330, 334, 341, 346, 350, 354, 360, 364, 365, 375, 396, 404, 409, 416, 422, 428, 450, 456, 459, 461, 466, 470, 542, 549, 549, 558, 564, 568, 581, 586, 591, 592, 597, 598, 625, 631, 639, 640, 653, 658, 953, 955, 973, 976, 980, 987, 1003, 1004, 1009, 1034, 1039, 1047, 1055, 1061, 1066, 1113, 1134, 1163, 1192, 1204, 1218, 1224, 1251, 1316], "q = (0, 1/2, 1)": [64, 72, 78, 93, 97, 101, 111, 112, 115, 117, 122, 133, 136, 151, 156, 156, 180, 182, 188, 199, 201, 212, 220, 221, 226, 232, 242, 246, 246, 249, 260, 273, 280, 282, 288, 293, 304, 320, 325, 332, 334, 344, 349, 353, 356, 362, 365, 377, 397, 399, 409, 415, 418, 426, 450, 455, 461, 465, 469, 470, 535, 542, 553, 557, 567, 570, 579, 584, 587, 598, 602, 605, 623, 632, 637, 645, 647, 656, 946, 959, 962, 981, 990, 999, 1001, 1006, 1010, 1028, 1037, 1047, 1057, 1060, 1066, 1109, 1135, 1152, 1199, 1209, 1226, 1228, 1237, 1318], "q = (0, 0, 3/2)": [71, 74, 74, 90, 90, 109, 109, 109, 116, 116, 135, 145, 145, 165, 169, 169, 185, 185, 189, 191, 198, 209, 209, 211, 225, 225, 233, 233, 235, 259, 270, 270, 273, 278, 282, 282, 318, 318, 323, 332, 340, 340, 358, 358, 360, 360, 362, 391, 394, 394, 414, 414, 421, 436, 448, 448, 460, 465, 465, 479, 545, 545, 556, 556, 556, 566, 586, 586, 590, 590, 591, 595, 636, 639, 639, 643, 648, 648, 954, 954, 965, 965, 989, 989, 991, 1010, 1010, 1038, 1038, 1056, 1056, 1057, 1059, 1109, 1150, 1181, 1186, 1186, 1215, 1215, 1259, 1323]}, "dispersion_cm-1": {"(ζ, 0, 0)": {"ζ = 0": [0, 0, 0, 82, 82, 112, 113, 123, 130, 132, 132, 156, 156, 161, 171, 173, 176, 178, 178, "…", 1189, 1216, 1222, 1261, 1315], "ζ = 3/4*": [55, 69, 72, 81, 99, 104, 108, 113, 119, 126, 136, 141, 147, 157, 164, "…", 1199, 1216, 1228, 1250, 1320], "ζ = 3/2": [65, 72, 78, 93, 97, 101, 111, 112, 115, 117, 122, 133, 136, 151, 156, "…", 1209, 1226, 1228, 1237, 1318]}, "(ζ, ζ, 0)": {"ζ = 0": [0, 0, 0, 82, 82, 112, 113, 123, 130, 132, 132, 156, 156, 161, 171, 173, 176, 178, 178, "…", 1189, 1216, 1222, 1261, 1315], "ζ = 1/3*": [62, 69, 80, 87, 92, 100, 105, 113, 116, 120, 130, 140, 150, 154, 160, "…", 1210, 1221, 1229, 1243, 1317], "ζ = 1/2": [65, 72, 78, 93, 97, 101, 111, 112, 115, 117, 122, 133, 136, 151, 156, "…", 1209, 1226, 1228, 1237, 1318]}, "(0, 0, ζ)": {"ζ = 0": [0, 0, 0, 82, 82, 112, 112, 123, 130, 132, 132, 156, 156, 161, 171, 171, 178, 178, 181, 190, 198, 209, 209, 215, 215, "…", 1183, 1184, 1184, 1216, 1216, 1257, 1324], "ζ = 3/4*": [43, 44, 53, 86, 86, 105, 108, 110, 129, 134, 139, 151, 152, 162, 164, "…", 1187, 1214, 1217, 1258, 1324], "ζ = 3/2": [71, 74, 74, 90, 90, 109, 109, 109, 116, 116, 135, 145, 145, 165, 169, 169, 185, 185, 189, 191, 198, 209, 209, "…", 1181, 1186, 1186, 1215, 1215, 1259, 1323]}}, "density_of_states": {"bin_width_cm-1": 100, "percent_of_modes": [5, 15, 15, 13, 10, 11, 7, 0, 0, 6, 9, 4, 4, 1]}, "mean_frequency_cm-1": 515, "mean_frequency_by_element_cm-1": {"Ga": 236, "Sb": 247, "P": 656, "O": 525}, "debye_temperature_of_the_mean_frequency_K": 989, "widest_gap_cm-1": 287, "branch_groups": [{"branches": 54, "range_cm-1": [0, 437], "kinetic_energy_percent": {"O": 70, "Sb": 15}}, {"branches": 6, "range_cm-1": [448, 480], "kinetic_energy_percent": {"O": 92}}, {"branches": 6, "range_cm-1": [535, 570], "kinetic_energy_percent": {"O": 58, "P": 37}}, {"branches": 12, "range_cm-1": [578, 659], "kinetic_energy_percent": {"O": 61, "P": 33}}, {"branches": 9, "range_cm-1": [946, 1011], "kinetic_energy_percent": {"O": 70, "P": 30}}, {"branches": 2, "range_cm-1": [1028, 1039], "kinetic_energy_percent": {"O": 91}}, {"branches": 4, "range_cm-1": [1046, 1068], "kinetic_energy_percent": {"O": 92}}, {"branches": 1, "range_cm-1": [1103, 1115], "kinetic_energy_percent": {"O": 72, "P": 28}}, {"branches": 7, "range_cm-1": [1129, 1261], "kinetic_energy_percent": {"O": 66, "P": 34}}, {"branches": 1, "range_cm-1": [1315, 1324], "kinetic_energy_percent": {"O": 64, "P": 36}}], "zero_point_energy_meV_per_atom": 95.9, "vibrational_free_energy_meV_per_atom": {"50 K": 96, "100 K": 95, "200 K": 88, "298 K": 75, "600 K": 5, "1000 K": -138}, "vibrational_entropy_J_per_K_mol_atoms": {"50 K": 0.9, "100 K": 3.6, "200 K": 9.8, "298 K": 15.3, "600 K": 28.4, "1000 K": 39.9}, "isochoric_heat_capacity_J_per_K_mol_atoms": {"50 K": 2.1, "100 K": 6.0, "200 K": 12.1, "298 K": 15.8, "600 K": 21.3, "1000 K": 23.4}, "isochoric_specific_heat_at_298_K_J_per_g_K": 0.535, "mean_on_site_force_constant_N_per_m": {"Ga": 293, "Sb": 638, "P": 1025, "O": 376}, "rms_displacement_along_one_axis_at_298_K_Å": {"Ga": 0.068, "Sb": 0.06, "P": 0.066, "O": 0.098}, "rms_displacement_along_one_axis_at_0_K_Å": {"Ga": 0.037, "Sb": 0.029, "P": 0.038, "O": 0.059}, "rms_displacement_by_axis_at_298_K_Å": {"Ga": {"c": 0.067, "perpendicular to c": 0.069}, "Sb": {"c": 0.061, "perpendicular to c": 0.06}, "P": {"c": 0.069, "perpendicular to c": 0.065}, "O": {"c": 0.103, "perpendicular to c": 0.096}}}, "structure": {"cell": {"a": 8.265, "c": 22.303}, "sites": [["Ga", "3a", 0, 0, 0.0005], ["Sb", "3a", 0, 0, 0.21], ["Sb", "3a", 0, 0, 0.5082], ["Sb", "3a", 0, 0, 0.7161], ["P", "9b", 0.0043, 0.7096, 0.6086], ["P", "9b", 0.0499, 0.3808, 0.7745], ["O", "9b", 0.007, 0.1975, 0.0504], ["O", "9b", 0.0347, 0.8322, 0.9491], ["O", "9b", 0.0833, 0.8608, 0.5587], ["O", "9b", 0.0885, 0.8651, 0.2596], ["O", "9b", 0.1468, 0.6846, 0.334], ["O", "9b", 0.1658, 0.467, 0.4371], ["O", "9b", 0.1926, 0.4424, 0.8269], ["O", "9b", 0.1952, 0.4452, 0.1244]], "relaxed_in": "r²SCAN", "starting_structure": "a guess, made by putting other elements into another crystal's structure, and relaxing or resizing it with learned potentials"}, "ground_state": {"method": "r²SCAN", "program": "dft", "energy_above_hull_meV_per_atom": 0, "magnetic_order": "none"}, "notes_on_the_results": {"notes": ["The zone's boundary is listed only where a wave doubles the cell. The softest mode there has 58% of its kinetic energy on O, 27% on Sb and 12% on P. O moves furthest."]}, "run_times": {"this_property": ["r²SCAN single point (34 atoms, 32 k-points): 34 s on 4 vCPUs (Intel Xeon).", "r²SCAN single point, 306 runs: from 9 s (34 atoms, 32 k-points) to 73 s (68 atoms, 16 k-points) on 16 vCPUs, summing to 2.9 h.", "r²SCAN DFPT permittivity and Born charges with their ground state (34 atoms, 25 k-points, further k-points of its own for the field's response): 36 s on 16 vCPUs (Intel Xeon).", "phonopy, phonon spectrum and thermal properties from given force constants (34 atoms): 13 s on 4 vCPUs (AMD EPYC).", "phonopy, phonon density of states from given force constants (34 atoms): 8 s on 4 vCPUs (AMD EPYC).", "phonopy, phonon dispersion from given force constants (34 atoms): 3 s on 4 vCPUs (Intel Xeon).", "Together these used 47 vCPU-hours."]}}